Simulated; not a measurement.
{"formula": "NaAgF3", "space_group": "P2_1/c", "property": "orbital make-up of the electronic states", "method": {"name": "r²SCAN, with Löwdin's projections of the states", "program": "our DFT code", "known_error": "In our tests on 61 crystals, our DFT code and VASP agreed within 0.05 eV on a centre and 1 point on a share nine times in ten, but another choice of orbitals often changes a share by 10 to 60% of itself, and typically moves a centre by 0.1 eV, or by 0.3 for an early metal's d and 0.7 for a metal's p."}, "notes": ["Our DFT code projects the states on free atoms' orbitals, made orthogonal by Löwdin's method, and our own script averages over energy, so counts and shares are approximate.", "A shell's centre is the mean energy of the middle 80% of its filled states, over all its element's atoms, and its marks are the means around their 10% and 90% points. Its count includes its share of the bonds, so a formally empty shell has one too.", "What a shell has below the lowest energy that is counted, as in the 2s bands of N, O and F, is left out, so its count can be short.", "Energies are from the valence-band top, and states are counted down to −12 eV. A shell may have gaps between its marks, so its centre is a mean and needn't be a level. Weight in a distant band can pull a mark far out, and the centre too.", "The shares of the highest filled and the lowest empty state are means over any states that are degenerate with them. Those within 0.3 eV can differ, since a flatter band nearby can outweigh that state.", "The rest of the states lies in shells that aren't named, such as most elements' outer s, or in no orbital, as between the atoms. Most metals' empty p shells aren't projected on, so their neighbours' counts and shares take in part of that weight.", "The remaining notes are on the crystal's structure and ground state.", "r²SCAN can choose the wrong magnetic order, or give one to a crystal that really has none."], "caution": "The crystal's structure or ground state is in some doubt; see the notes after the results.", "values": {"filled_shells": {"Ag 4d": {"electrons_per_atom": 9.3, "centre_eV": -2.64, "lower_mark_eV": -5.0, "upper_mark_eV": -0.8}, "F 2p": {"electrons_per_atom": 5.7, "centre_eV": -3.25, "lower_mark_eV": -5.0, "upper_mark_eV": -1.4}}, "shares_within_0.3_eV_of_the_valence_band_top_percent": {"Ag 4d": 50, "F 2p": 47, "the rest": 4}, "shares_within_0.3_eV_of_the_conduction_band_bottom_percent": {"Ag 4d": 57, "F 2p": 40, "the rest": 3}, "shares_of_the_highest_filled_state_percent": {"Ag 4d": 48, "F 2p": 47, "the rest": 4}, "shares_of_the_lowest_empty_state_percent": {"Ag 4d": 59, "F 2p": 37, "the rest": 4}}, "structure": {"cell": {"a": 5.671, "b": 5.854, "c": 9.851, "beta": 121.17}, "sites": [["Na", "4e", 0.2052, 0.057, 0.7203], ["Ag", "2a", 0, 0, 0], ["Ag", "2d", 0.5, 0, 0.5], ["F", "4e", 0.1674, 0.6795, 0.3892], ["F", "4e", 0.1442, 0.1859, 0.463], ["F", "4e", 0.4342, 0.1033, 0.2829]], "relaxed_in": "r²SCAN", "starting_structure": "a guess, made by putting other elements into another crystal's structure, and relaxing or resizing it with learned potentials"}, "ground_state": {"method": "r²SCAN", "program": "our DFT code", "energy_above_hull_meV_per_atom": 3, "magnetic_order": "antiferromagnetic"}, "notes_on_the_results": {"notes": ["The remaining notes are on the crystal's structure and ground state.", "Without a U, the gap in r²SCAN of a compound with moments on an open d shell can be several times too narrow."]}, "run_times": {"this_property": ["Our DFT code, r²SCAN single point with density of states (40 atoms, 4×4×4 k-mesh, 448-point k-mesh for the density of states, spin-polarised): 4.2 min on 16 vCPUs (AMD EPYC)."]}}